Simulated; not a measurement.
{"film": "amorphous InGaZnO₄ of low density (5.53 g/cm³)", "defect": "an oxygen vacancy", "series": "Oxygen vacancies in amorphous InGaZnO₄ of low density (5.53 g/cm³), from site to site", "method": "Plane-wave PAW DFT in our DFT code, at the one k-point (¼, ¼, ¼) and at the film's own fixed lattice. r²SCAN found the structures, with the middle of a smooth cutoff at 330 eV in the searches and then at 540 eV. HSE06, DD-PBE0 and HISS are single points at those structures, at 510 eV. DD-PBE0 has 1/ε∞ = 0.292 of exact exchange, by the film's calculated ε∞, and HISS is a double range-separated hybrid. An even number of electrons was relaxed without spin, and then tested for a lower magnetic state in r²SCAN, but in the hybrids only at saddles with a narrow gap. \"HSE06, relaxed\" is no single point, but has each structure converged again in HSE06. At each charge DFT relaxed starting structures about the site, and for a full shell that stayed there a learned potential proposed more. The lowest form at the site was taken, which needn't be the lowest in the cell. Where hops were searched, it then settled, step by step, into any lower minimum that it reaches with its electrons kept, either over less than 0.2 eV or, if that minimum is no hop away, by a way no higher than its lowest hop. Values are for the settled form unless they say otherwise. A vacancy lies at that O site of the perfect film which is left over when all O are matched to those by the least movement, so it can move while trapped electrons stay on some of the same metals. An ionised one often settles at another site, and its main level then includes that move. Annealing, which wasn't done, would let an ionised one find lower sites and the glass close up further about it, and so raise its levels. A hop moves an O or H by over 1.5 Å to another site, or changes what an H is bonded to. It keeps any trapped electrons at every minimum and saddle on its way, and in r²SCAN has a barrier back of at least 0.15 eV. Its barrier is r²SCAN's highest saddle over the start, with no zero-point energy or correction for images. Where it has several, those within 0.1 eV of that one were tested too, and some lower ones, as where its prefactor is large. Its rate adds the waiting time over any of them that lengthens the wait by a quarter or more in some method. An untested one may still be the slowest. A rate is along that one way, and counts no time in any minimum but the start. A hop's end may fall further. A single hop may be undone, so these aren't the activation energies of diffusion. Climbing-image nudged elastic bands (NEBs) ran towards the likeliest neighbouring minima. A saddle was sought at each hump, and any that converged was relaxed down both sides, until saddles, or NEBs with no hump, joined the two ends, or a few rounds had run. The lowest hops found are given, with each sort of end in turn. Rates are from harmonic transition-state theory with quantum modes and no thermal expansion, times Skodje and Truhlar's tunnelling factor for a parabolic barrier. A prefactor is one saddle's rate divided by exp(−barrier/kT), so it includes the zero-point energy, which the barrier leaves out. Every method's rate has r²SCAN's prefactor, in which any other mode within 15 cm⁻¹ of zero counts as 15. The modes are the whole cell's, at the lower cutoff. Structures and charges are r²SCAN's. In, Ga and Zn count as bonded to O within 2.65, 2.35 and 2.5 Å, and to H within 2.45, 2.2 and 2.25. A bond to O is broken or made if it passes that by 0.15 Å on both sides. Coordinates are in Å from the O, the vacant site, the H or the middle of two H.", "film's_making": "The film is modelled by 8 cubic, periodic and stoichiometric cells of 168 atoms, with no surface and no hydrogen of their own. A learned potential cooled each from a melt, at 10 K/ps from 1,900 to 700 K, in a swollen box that it then released, which left it less dense, with wider voids. r²SCAN relaxed the cells to zero pressure, though a cube keeps a shear stress of about 1 GPa, and aged them: it put a vacancy (neutral, and +2) or a proton at each O, or a hydride beside each metal atom, relaxed, undid that and relaxed again, and kept any form that was over 0.04 eV lower with no O–O or metal–metal bond. A wider search can still find lower ones. A sputtered or ALD film isn't made so, and its structure may differ.", "known_errors": "At 34 sites r²SCAN's search was repeated with twice the effort and another seed. Of their 50 lowest barriers, 37 stayed within 0.05 eV. The rest moved by a median of 24%, and three several-fold, mostly as the defect began in another form. At the full cutoff and with opposite finite differences, 12 hops' r²SCAN prefactors moved by 0.08 of a decade (root mean square; 20%), but the harmonic approximation itself wasn't tested. Converged again in cells eight times as large, in r²SCAN at the lower cutoff, 61 barriers moved by 0.10 eV (root mean square; 12% of their mean), and most where the defect rearranges the film widely. Nine more had saddles whose filled level lay over r²SCAN's conduction edge or within 0.3 eV of it, and at least four of those ionised. Even with their electrons kept at the defect, the nine fell by 25% on average (17% in HSE06 at those structures), and two by over 75%. At the same structures, 31 r²SCAN barriers differed in VASP by 0.05 eV (root mean square; 6%). Against the RPA at the same structures, 36 barriers of defects with H were on average 12% lower in r²SCAN, and 7 to 8% in HSE06 and DD-PBE0, while HISS's scattered by 12%. For 24 of bare vacancies, the root mean square difference was 5% in HSE06 and DD-PBE0, 10% in r²SCAN and 14% in HISS. ", "lab_check": "We found no measured barrier or rate that is known to be this defect's, so these values are unchecked. Models of films' anneals and transistors' drift that were built on like calculations have missed their tests against measurements.", "cell": {"atoms": "In24 Ga24 Zn24 O96", "side_Å": 13.09, "film's_density_g/cm³": 5.53}, "site": "cell 5, site 152 (In2Zn2), an O that was chosen at random, apart from its cell's others", "charges": [{"charge": "+2", "start": {"vacant_O_site_in_the_perfect_film": {"its_metals_(and_how_many_O_each_has)": "Zn at 2.07 Å (4 O), In at 2.09 Å (5 O), In at 2.15 Å (5 O), Zn at 2.17 Å (5 O)", "Bader_charge_e": -1.28, "electron's_potential_energy_over_the_mean_at_O_eV": 0.23}}, "search": "11 relaxations at neighbouring places, 25 NEBs and 24 saddles", "hops": [{"hop": "the vacancy moves", "saddles_on_the_way": 3, "at_the_highest": "a rearrangement on the way", "film's_change": {"furthest_move": "O by 2.62 Å", "move_over_0.5_Å": "8 O, 1 Zn, 1 Ga and 2 In", "bonds_broken": "6 In–O, 1 Ga–O and 2 Zn–O", "bonds_made": "3 In–O, 1 Ga–O and 4 Zn–O"}, "saddle": {"its_unstable_mode_moves_most": "O", "moving_O's_metals": "Ga at 1.84 Å (4 O), Zn at 1.93 Å (4 O), In at 2.04 Å (5 O)", "atoms_within_3.5_Å_of_the_moving_O_xyz": "O 0.00 0.00 0.00; Ga -1.69 -0.64 0.34; Zn 1.38 -0.48 -1.26; In 0.44 1.38 1.45; O -1.85 0.58 1.83; O 0.97 -2.33 -1.22; O 2.08 -0.07 2.00; O 1.09 0.72 -2.77; O -0.88 2.86 0.68; O -2.96 -0.34 -0.92; O -2.07 -2.29 1.03; In 0.81 -1.47 2.94", "imaginary_wavenumber_cm⁻¹": 50}, "end": {"metals_about_the_emptied_site": "In4"}, "end_over_the_start_eV": {"r²SCAN": 0.49, "HSE06": 0.27, "DD-PBE0": 0.19, "HISS": -0.06}, "barrier_eV": {"r²SCAN": 0.82, "HSE06": 0.76, "DD-PBE0": 0.75, "HISS": 0.74}, "barrier's_range_across_methods": {"eV": 0.08, "percent_of_their_mean": 10}, "zero-point_change_eV": 0.03, "rates": {"100 °C": {"prefactor_THz": 0.89, "log10_of_the_rate_per_second": {"r²SCAN": 0.8, "HSE06": 1.6, "DD-PBE0": 1.8, "HISS": 1.9}, "range_in_decades": 1.1}, "250 °C": {"prefactor_THz": 1.1, "log10_of_the_rate_per_second": {"r²SCAN": 4.1, "HSE06": 4.7, "DD-PBE0": 4.8, "HISS": 4.9}, "range_in_decades": 0.8}, "400 °C": {"prefactor_THz": 1.1, "log10_of_the_rate_per_second": {"r²SCAN": 5.9, "HSE06": 6.3, "DD-PBE0": 6.4, "HISS": 6.5}, "range_in_decades": 0.6}}, "notes": ["At the saddle, a run in relaxed HSE06 failed.", "At the end, relaxing in HSE06 led to another structure, with a move of 1.0 Å, so that has no value."]}, {"hop": "the vacancy moves", "saddles_on_the_way": 3, "film's_change": {"furthest_move": "O by 2.41 Å", "move_over_0.5_Å": "15 O, 5 Zn, 3 In and 1 Ga", "bonds_broken": "7 In–O and 5 Zn–O", "bonds_made": "5 In–O, 1 Ga–O and 7 Zn–O"}, "saddle": {"its_unstable_mode_moves_most": "O", "moving_O's_metals": "In at 2.06 Å (4 O), In at 2.14 Å (6 O), In at 2.24 Å (5 O)", "atoms_within_3.5_Å_of_the_moving_O_xyz": "O 0.00 0.00 0.00; In -0.63 -0.90 -1.74; In 2.07 -0.06 0.52; In -0.91 1.16 1.68; Zn 0.77 2.32 -0.71; O 0.99 1.98 1.37; O -2.53 -0.28 -1.14; O 2.47 1.43 -1.00; O 2.58 -1.80 -0.53; O 0.96 -0.80 -3.03; O -2.11 -2.14 1.51; Zn -2.62 1.54 -1.56; O 2.29 -0.41 2.53; O -1.09 -2.99 -1.36; In -0.62 -3.33 0.79", "imaginary_wavenumber_cm⁻¹": 88}, "end": {"metals_about_the_emptied_site": "In4"}, "end_over_the_start_eV": {"r²SCAN": 0.37, "HSE06": 0.21, "DD-PBE0": 0.16, "HISS": 0.04, "HSE06, relaxed": 0.2}, "barrier_eV": {"r²SCAN": 1.04, "HSE06": 0.89, "DD-PBE0": 0.87, "HISS": 0.74, "HSE06, relaxed": 0.89}, "barrier's_range_across_methods": {"eV": 0.3, "percent_of_their_mean": 33}, "zero-point_change_eV": 0.07, "other_saddles_that_slow_it": [{"over_r²SCAN's_highest_eV": {"r²SCAN": -0.22, "HSE06": -0.13, "DD-PBE0": -0.12, "HISS": -0.01}, "imaginary_wavenumber_cm⁻¹": 50, "zero-point_change_eV": 0.03, "prefactor_THz": {"100 °C": 0.89, "250 °C": 1.1, "400 °C": 1.1}}], "rates": {"100 °C": {"prefactor_THz": 0.36, "log10_of_the_rate_per_second": {"r²SCAN": -2.5, "HSE06": -0.5, "DD-PBE0": -0.2, "HISS": 1.4, "HSE06, relaxed": -0.5}, "range_in_decades": 3.9}, "250 °C": {"prefactor_THz": 0.52, "log10_of_the_rate_per_second": {"r²SCAN": 1.7, "HSE06": 3.1, "DD-PBE0": 3.4, "HISS": 4.4, "HSE06, relaxed": 3.1}, "range_in_decades": 2.7}, "400 °C": {"prefactor_THz": 0.61, "log10_of_the_rate_per_second": {"r²SCAN": 4.0, "HSE06": 5.1, "DD-PBE0": 5.3, "HISS": 6.0, "HSE06, relaxed": 5.1}, "range_in_decades": 2.0}}, "notes": ["Its rates count the other saddle given too, while the barrier and the prefactor beside them are those of r²SCAN's highest alone. A height over it is from single points at both saddles, as the search left them, with spin tested only at a narrow gap. Relaxed HSE06 takes HSE06's."]}, {"hop": "the vacancy moves", "saddles_on_the_way": 3, "film's_change": {"furthest_move": "O by 3.03 Å", "move_over_0.5_Å": "16 O, 5 Zn, 6 In and 1 Ga", "bonds_broken": "6 In–O and 5 Zn–O", "bonds_made": "5 In–O, 1 Ga–O and 5 Zn–O"}, "saddle": {"its_unstable_mode_moves_most": "O", "moving_O's_metals": "In at 2.01 Å (4 O), Zn at 2.02 Å (4 O), In at 2.38 Å (6 O), In at 2.46 Å (5 O)", "atoms_within_3.5_Å_of_the_moving_O_xyz": "O 0.00 0.00 0.00; In -1.45 -1.08 0.89; Zn 0.09 1.65 -1.16; In 1.67 0.85 1.47; O 1.92 1.34 -0.68; In 1.95 -0.71 -1.32; O 0.19 -2.18 1.82; O 2.63 -1.07 0.64; O -3.05 0.16 0.40; O -1.60 2.58 -1.17; O 1.29 -2.88 -1.21; Zn -0.77 -3.03 -1.44; O 0.35 1.37 -3.14", "imaginary_wavenumber_cm⁻¹": 86}, "end": {"metals_about_the_emptied_site": "In3"}, "end_over_the_start_eV": {"r²SCAN": 0.63, "HSE06": 0.53, "DD-PBE0": 0.49, "HISS": 0.39, "HSE06, relaxed": 0.52}, "barrier_eV": {"r²SCAN": 1.05, "HSE06": 1.06, "DD-PBE0": 1.06, "HISS": 1.04, "HSE06, relaxed": 1.06}, "barrier's_range_across_methods": {"eV": 0.02, "percent_of_their_mean": 2}, "zero-point_change_eV": 0.03, "rates": {"100 °C": {"prefactor_THz": 0.41, "log10_of_the_rate_per_second": {"r²SCAN": -2.6, "HSE06": -2.6, "DD-PBE0": -2.7, "HISS": -2.4, "HSE06, relaxed": -2.7}, "range_in_decades": 0.3}, "250 °C": {"prefactor_THz": 0.46, "log10_of_the_rate_per_second": {"r²SCAN": 1.5, "HSE06": 1.5, "DD-PBE0": 1.4, "HISS": 1.7, "HSE06, relaxed": 1.5}, "range_in_decades": 0.2}, "400 °C": {"prefactor_THz": 0.48, "log10_of_the_rate_per_second": {"r²SCAN": 3.8, "HSE06": 3.8, "DD-PBE0": 3.7, "HISS": 3.9, "HSE06, relaxed": 3.8}, "range_in_decades": 0.2}}}]}, {"charge": "0", "start": {"vacant_O_site_in_the_perfect_film": {"its_metals_(and_how_many_O_each_has)": "Zn at 2.07 Å (4 O), In at 2.09 Å (5 O), In at 2.15 Å (5 O), Zn at 2.17 Å (5 O)", "Bader_charge_e": -1.28, "electron's_potential_energy_over_the_mean_at_O_eV": 0.23}, "trapped_electrons": {"of_the_highest_filled_level": "In with 4 O has 21% (and gains 0.64 e), In with 4 O has 14% (and gains 0.36 e)", "closest_of_those_metals": "In–In at 3.10 Å, against 3.77 in the perfect film"}}, "search": "12 relaxations at neighbouring places, 17 NEBs and 20 saddles", "ionising": "It can give electrons to the conduction band. In r²SCAN the lowest such way found has its top 0.40 eV over the start. That is only an upper bound, and has no rate, since the band lies well over its true edge at this k-point. That way is lower than any hop that was found at this charge, so in r²SCAN it would probably ionise first.", "hops": [{"hop": "the vacancy moves", "saddles_on_the_way": 1, "film's_change": {"furthest_move": "O by 2.34 Å", "move_over_0.5_Å": "2 O and 1 Zn", "bonds_broken": "1 Ga–O and 2 Zn–O", "bonds_made": "2 In–O and 1 Zn–O"}, "saddle": {"its_unstable_mode_moves_most": "O", "moving_O's_metals": "Zn at 1.96 Å (4 O), In at 2.23 Å (5 O), Ga at 2.26 Å (4 O), In at 2.62 Å (5 O)", "atoms_within_3.5_Å_of_the_moving_O_xyz": "O 0.00 0.00 0.00; Zn -0.23 -1.79 0.77; In 2.13 0.44 0.49; Ga -0.22 -1.06 -1.99; In -0.65 0.52 2.48; O 1.83 -1.91 0.82; Zn -2.30 0.57 -1.53; O -1.58 -1.43 2.31; O 1.53 -1.80 -2.27; O 1.79 2.37 1.50; O 0.82 3.13 -1.20", "imaginary_wavenumber_cm⁻¹": 309}, "end": {"trapped_electrons": {"of_the_highest_filled_level": "Ga with 3 O has 19% (and gains 0.73 e), Zn with 3 O has 17% (and gains 0.38 e), Zn with 4 O has 8% (and gains 0.15 e)", "closest_of_those_metals": "Ga–Zn at 2.52 Å, against 3.06 in the perfect film"}, "metals_about_the_emptied_site": "GaZn2"}, "end_over_the_start_eV": {"r²SCAN": 0.15, "HSE06": 0.23, "DD-PBE0": 0.22, "HISS": 0.21, "HSE06, relaxed": 0.23}, "barrier_eV": {"r²SCAN": 1.57, "HSE06": 1.94, "DD-PBE0": 2.14, "HISS": 2.5, "HSE06, relaxed": 1.93}, "barrier's_range_across_methods": {"eV": 0.93, "percent_of_their_mean": 46}, "zero-point_change_eV": -0.11, "rates": {"100 °C": {"prefactor_THz": 1200.0, "log10_of_the_rate_per_second": {"DD-PBE0": -13.8, "HISS": -18.7, "HSE06, relaxed": -10.9}, "range_in_decades": 7.8}, "250 °C": {"prefactor_THz": 810.0, "log10_of_the_rate_per_second": {"DD-PBE0": -5.7, "HISS": -9.2, "HSE06, relaxed": -3.7}, "range_in_decades": 5.6}, "400 °C": {"prefactor_THz": 680.0, "log10_of_the_rate_per_second": {"DD-PBE0": -1.2, "HISS": -3.9, "HSE06, relaxed": 0.4}, "range_in_decades": 4.3}}, "notes": ["At the saddle, in r²SCAN and HSE06, the highest filled level lies over the conduction edge or within 0.3 eV of it, so in a larger cell the band may take its electrons."]}]}], "note_on_the_runs": "A run of rough relaxations has up to four, with the time of all and the steps of the longest.", "run_times": ["rough r²SCAN relaxations of a search, in our DFT code, 6 runs (167 atoms): 234 to 612 s each on 8 vCPUs (AMD EPYC).", "rough r²SCAN bands, with their saddles and descents, in our DFT code, 42 runs (167 atoms): 140 to 1,329 s each on 8 vCPUs (AMD EPYC).", "r²SCAN saddle search and single point, in our DFT code, 5 runs (167 atoms): 259 to 435 s each on 8 vCPUs (AMD EPYC).", "single points in HSE06, DD-PBE0, HISS, with the search for lower states, in our DFT code, 8 runs (167 atoms): 39 to 107 s each on one H200.", "r²SCAN relaxation and single point, in our DFT code, 4 runs (167 atoms): 218 to 266 s each on 8 vCPUs (AMD EPYC).", "HSE06 relaxation and single point, in our DFT code, 4 runs (167 atoms): 21 to 28 s each on one H200.", "the whole cell's rough r²SCAN force constants, by finite differences, in our DFT code, 6 runs (167 atoms): 144 to 189 s each on one H200.", "HSE06 saddle search and single point, in our DFT code, 3 runs (167 atoms): 26 to 35 s each on one H200.", "single points in r²SCAN, HSE06, DD-PBE0, HISS, with the search for lower states, in our DFT code, 3 runs (167 atoms): 41 to 55 s each on one H100.", "the whole cell's rough r²SCAN force constants, by finite differences, in our DFT code (167 atoms): 172 s on one H100."]}